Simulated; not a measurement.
{"series": "Covers on the 0.65 nm (11-20) film of MoP (WC type)", "what_changes": "the element on its upper face, at 5.6 atoms per nm²", "about": "These values are gathered from the members' own records, and the series may have further members that aren't given here. A pair of members is compared in the methods that have both. The methods disagree on it if two put it in opposite orders, each by more than any stated margin, and it's otherwise too close to tell if one is within that margin. Signs are counted likewise. A percentage is null where the mean size is within the margin. Agreement between methods doesn't show that they're right.", "quantities": [{"quantity": "the change in the ballistic conductance along [0001], in % of the bare film's", "methods_and_checks": [{"for": ["Cl", "F", "O"], "about": "Plane-wave DFT in VASP, for perfect, free-standing cuts through the crystal, relaxed in r²SCAN, and scaled to each other method's lattice. The cover has one atom in each repeat of the bare film, or 5.6 per nm². It's perfectly ordered, so it changes the bands but scatters nothing. Its atoms lie 3.2 Å apart, in rows that are 5.6 Å apart and run at 0° to [0001] and 90° to [1-100]. PBEsol+SOC has spin–orbit coupling. Sizes are nominal. The ballistic conductance counts the open channels at 300 K, and isn't a resistivity. It hasn't been checked against measurements."}, {"for": ["H", "N"], "about": "Plane-wave DFT in VASP, for perfect, free-standing cuts through the crystal, relaxed in r²SCAN, and scaled to each other method's lattice. The cover has one atom in each repeat of the bare film, or 5.6 per nm². It's perfectly ordered, so it changes the bands but scatters nothing. Its atoms lie 3.2 Å apart, in rows that are 5.6 Å apart and run at 0° to [0001] and 90° to [1-100]. Sizes are nominal. The ballistic conductance counts the open channels at 300 K, and isn't a resistivity. It hasn't been checked against measurements."}], "members": [{"member": "Cl", "note": "It has moments in r²SCAN, unlike the bulk in these runs. r²SCAN tends to overestimate a metal's moments, so they may be too large or spurious. The methods differ by over half on the largest moment, which is part of their spread. Cl atoms this close in their rows probably repel one another, so they bind more weakly than in a sparser cover, and their overlap may be much of the change in conductance.", "r²SCAN": -20.0, "PBEsol": -10.0, "RPBE": -8.0, "PBEsol+SOC": -6.0}, {"member": "F", "note": "In r²SCAN and RPBE the conductance changes by over half within 0.1 eV of the chemical potential, so a small error in the levels would move it much.", "r²SCAN": 24.0, "PBEsol": 12.0, "RPBE": 9.0, "PBEsol+SOC": 11.0}, {"member": "H", "note": "It has moments in r²SCAN, unlike the bulk in these runs. r²SCAN tends to overestimate a metal's moments, so they may be too large or spurious. The methods differ by over half on the largest moment, which is part of their spread.", "r²SCAN": -16.0, "PBEsol": -7.0, "RPBE": -14.0}, {"member": "N", "note": "It has moments in r²SCAN, unlike the bulk in these runs. r²SCAN tends to overestimate a metal's moments, so they may be too large or spurious. The methods differ by over half on the largest moment, which is part of their spread.", "r²SCAN": -44.0, "PBEsol": -3.0, "RPBE": -1.0}, {"member": "O", "note": "A start with moments didn't settle or gave no result, so a lower magnetic state may be missed. It has moments in r²SCAN, unlike the bulk in these runs. r²SCAN tends to overestimate a metal's moments, so they may be too large or spurious. The methods differ by over half on the largest moment, which is part of their spread. In r²SCAN and RPBE the conductance changes by over half within 0.1 eV of the chemical potential, so a small error in the levels would move it much. In r²SCAN two starts ended in different states of the spins. ", "r²SCAN": -27.0, "PBEsol": -25.0, "RPBE": -33.0, "PBEsol+SOC": -24.0}], "agreement": {"margin": 3.0, "all methods": {"on_each_member's_sign": {"agree": 4, "disagree": 0, "too_close_to_tell": 1}, "on_each_pair's_order": {"agree": 6, "disagree": 4}}, "PBEsol against r²SCAN": {"on_each_member's_sign": {"agree": 4, "disagree": 0, "too_close_to_tell": 1}, "on_each_pair's_order": {"agree": 6, "disagree": 3, "too_close_to_tell": 1}, "mean_difference": 10.0, "mean_absolute_difference_as_percent_of_the_mean_size": 56.5, "mean_absolute_difference_in_changes_between_members_as_percent_of_their_mean_size": 77.6}, "RPBE against r²SCAN": {"on_each_member's_sign": {"agree": 4, "disagree": 0, "too_close_to_tell": 1}, "on_each_pair's_order": {"agree": 6, "disagree": 4}, "mean_difference": 7.2, "mean_absolute_difference_as_percent_of_the_mean_size": 59.5, "mean_absolute_difference_in_changes_between_members_as_percent_of_their_mean_size": 91.2}, "PBEsol+SOC against r²SCAN": {"on_each_member's_sign": {"agree": 3, "disagree": 0}, "on_each_pair's_order": {"agree": 3, "disagree": 0}, "mean_difference": 1.33, "mean_absolute_difference_as_percent_of_the_mean_size": 42.3, "mean_absolute_difference_in_changes_between_members_as_percent_of_their_mean_size": 52.9}}}, {"quantity": "the change in the ballistic conductance along [1-100], in % of the bare film's", "methods_and_checks": [{"for": ["Cl", "F", "O"], "about": "Plane-wave DFT in VASP, for perfect, free-standing cuts through the crystal, relaxed in r²SCAN, and scaled to each other method's lattice. The cover has one atom in each repeat of the bare film, or 5.6 per nm². It's perfectly ordered, so it changes the bands but scatters nothing. Its atoms lie 3.2 Å apart, in rows that are 5.6 Å apart and run at 0° to [0001] and 90° to [1-100]. PBEsol+SOC has spin–orbit coupling. Sizes are nominal. The ballistic conductance counts the open channels at 300 K, and isn't a resistivity. It hasn't been checked against measurements."}, {"for": ["H", "N"], "about": "Plane-wave DFT in VASP, for perfect, free-standing cuts through the crystal, relaxed in r²SCAN, and scaled to each other method's lattice. The cover has one atom in each repeat of the bare film, or 5.6 per nm². It's perfectly ordered, so it changes the bands but scatters nothing. Its atoms lie 3.2 Å apart, in rows that are 5.6 Å apart and run at 0° to [0001] and 90° to [1-100]. Sizes are nominal. The ballistic conductance counts the open channels at 300 K, and isn't a resistivity. It hasn't been checked against measurements."}], "members": [{"member": "Cl", "note": "It has moments in r²SCAN, unlike the bulk in these runs. r²SCAN tends to overestimate a metal's moments, so they may be too large or spurious. The methods differ by over half on the largest moment, which is part of their spread. Cl atoms this close in their rows probably repel one another, so they bind more weakly than in a sparser cover, and their overlap may be much of the change in conductance.", "r²SCAN": -32.0, "PBEsol": 11.0, "RPBE": 11.0, "PBEsol+SOC": 11.0}, {"member": "F", "note": "In r²SCAN and RPBE the conductance changes by over half within 0.1 eV of the chemical potential, so a small error in the levels would move it much.", "r²SCAN": -55.0, "PBEsol": -56.0, "RPBE": -56.0, "PBEsol+SOC": -55.0}, {"member": "H", "note": "It has moments in r²SCAN, unlike the bulk in these runs. r²SCAN tends to overestimate a metal's moments, so they may be too large or spurious. The methods differ by over half on the largest moment, which is part of their spread.", "r²SCAN": -3.0, "PBEsol": 3.0, "RPBE": -3.0}, {"member": "N", "note": "It has moments in r²SCAN, unlike the bulk in these runs. r²SCAN tends to overestimate a metal's moments, so they may be too large or spurious. The methods differ by over half on the largest moment, which is part of their spread.", "r²SCAN": 8.0, "PBEsol": -4.0, "RPBE": 0.0}, {"member": "O", "note": "A start with moments didn't settle or gave no result, so a lower magnetic state may be missed. It has moments in r²SCAN, unlike the bulk in these runs. r²SCAN tends to overestimate a metal's moments, so they may be too large or spurious. The methods differ by over half on the largest moment, which is part of their spread. In r²SCAN and RPBE the conductance changes by over half within 0.1 eV of the chemical potential, so a small error in the levels would move it much. In r²SCAN two starts ended in different states of the spins. ", "r²SCAN": -49.0, "PBEsol": -46.0, "RPBE": -50.0, "PBEsol+SOC": -45.0}], "agreement": {"margin": 3.0, "all methods": {"on_each_member's_sign": {"agree": 2, "disagree": 2, "too_close_to_tell": 1}, "on_each_pair's_order": {"agree": 7, "disagree": 3}}, "PBEsol against r²SCAN": {"on_each_member's_sign": {"agree": 2, "disagree": 2, "too_close_to_tell": 1}, "on_each_pair's_order": {"agree": 7, "disagree": 3}, "mean_difference": 7.8, "mean_absolute_difference_as_percent_of_the_mean_size": 44.2, "mean_absolute_difference_in_changes_between_members_as_percent_of_their_mean_size": 68.0}, "RPBE against r²SCAN": {"on_each_member's_sign": {"agree": 2, "disagree": 1, "too_close_to_tell": 2}, "on_each_pair's_order": {"agree": 7, "disagree": 2, "too_close_to_tell": 1}, "mean_difference": 6.6, "mean_absolute_difference_as_percent_of_the_mean_size": 36.1, "mean_absolute_difference_in_changes_between_members_as_percent_of_their_mean_size": 59.9}, "PBEsol+SOC against r²SCAN": {"on_each_member's_sign": {"agree": 2, "disagree": 1}, "on_each_pair's_order": {"agree": 3, "disagree": 0}, "mean_difference": 15.7, "mean_absolute_difference_as_percent_of_the_mean_size": 34.6, "mean_absolute_difference_in_changes_between_members_as_percent_of_their_mean_size": 187.0}}}]}